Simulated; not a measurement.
{"reaction": "MoO2Cl2 + In(CH3)3 → MoO2(CH3)Cl + In(CH3)2Cl", "what": "Exchange of ligands in the gas: Cl on Mo changes places with CH3 on the In of In(CH3)3.", "about": "One reaction of two uncharged molecules in the gas. The first is a precursor for atomic layer or chemical vapour deposition, a fragment of one or the product of its earlier exchanges, and the other a co-reactant, etchant, by-product or radical that it may meet. Such reactions run where doses overlap, and are only analogues of those on a surface. The reaction was listed by rule, so the same pair may react faster in another way, and its molecules may never have been made. Each is taken as a monomer, though some, such as BH3 and many of Al's, dimerise. Formulas show which atoms are joined, and no multiple bonds.", "method": {"program": "PySCF 2.15.1, in Gaussian basis sets with density fitting. Elements beyond Kr have scalar-relativistic core potentials, and lighter ones no relativity.", "search": "The learned potential OrbMol-v2 searched each molecule's shapes, conformers and spins. It sought the path from random guesses with the bonds half made, and by drawing the free molecules together, and followed each saddle down on both sides. Isomers of one complex are taken to interconvert freely.", "structures": "The lowest few forms of each molecule and the lowest path's saddles were relaxed in ωB97X-D3(BJ), in def2-TZVP with def2-SVP on C and H. So were that path's intermediates, and the reactants' complex and the deepest one where the potential binds them by over 34 kJ/mol, in one whole spin. That functional also gave the harmonic vibrations (by finite differences), the dipoles, the Mayer bond orders and the Hirshfeld charges, whose free atoms are spherical, spin-restricted Hartree–Fock ones.", "energies": "Single points on those structures in def2-TZVPD, with no counterpoise correction. ωB97M-V is the main method, and each molecule has the spin that is lowest in it. Open shells are unrestricted, and so is a singlet saddle, pair's complex or molecule with a partly filled d shell, where ωB97X-D3(BJ) finds that lower. Those states were tested for stability only in that functional, from which the others start. The d⁰ molecules of Cr, Ru and Os were tested too, unless a doubt says otherwise, but are taken as open shells only where all four functionals prefer that by 8 kJ/mol or more, since exact exchange favours it. Other singlet molecules are restricted and untested. r²SCAN has no exact exchange, and usually puts barriers too low. Spin–orbit coupling is left out, but for the levels of free O, OH and halogen atoms, which are from separate first-order PBE0 runs in our DFT code.", "CCSD(T)": "On restricted Hartree–Fock orbitals with a frozen core, in def2-TZVPP, plus MP2's change on going to def2-QZVPP. It isn't extrapolated to a complete basis. Transition metals' outer s and p shells, and the d shells of Ga to Br and In to I, are correlated in these valence bases with no counterpoise correction, which overbinds their saddles and complexes (by up to 26 kJ/mol, or 39%, in a few tests in MP2).", "thermal_terms": "Ideal gases at 1 bar, of rigid rotors with unscaled harmonic vibrations, each in one conformer. The entropy of modes under about 100 cm⁻¹ is damped by Grimme's formula. All the methods share these terms."}, "known_errors": ["Against measurements on small molecules, ωB97M-V missed three of our five marks. Its reaction enthalpies are off by 7 kJ/mol on average (8%) in 27 cases with no transition metal, which passed, and by 20 (24%) in 14 with one, which missed. Its 16 rates of abstraction are off threefold on average, which passed. Its 12 other rates are off twentyfold, and their changes between like cases by 106%, which missed. The worst are its only two of transition metals: Ti(NMe2)4 with NH3 is ten million times too slow, for no known reason, and Fe(CO)4 with H2, which changes spin, 20,000 times too fast. Its 20 activation energies are off by 7 kJ/mol (42%), which missed. In that order CCSD(T), which lacks that Ti case, is off by 6%, 16%, elevenfold, eightfold and 21%. Four more cases have no calculated rate. Nearly all the rates are of silanes and germanes, and none is of Mo, W, Ru, Rh or Ir, nor of an exchange between centres, a silylation, an addition to an oxo or a transfer of O.", "In 47 random cases with a rate, most of them small, a separate search from other random starts gave one over ten times higher in 1 (2%), by 300,000 times, and over ten times lower in 2.", "DFT refines only the potential's lowest saddle for a stage, unless that fails. "], "molecules": {"MoO2Cl2": {"spin": "singlet", "reacting_bonds": ["Mo–Cl 2.24 Å, order 1.00"], "charges_e": ["Mo +0.89"], "dipole_D": 1.02, "symmetry_number": 2}, "In(CH3)3": {"spin": "singlet", "reacting_bonds": ["In–C 2.15 Å, order 1.03"], "charges_e": ["In +0.60"], "dipole_D": 0.01, "symmetry_number": 6}, "MoO2(CH3)Cl": {"spin": "singlet", "reacting_bonds": ["Mo–C 2.09 Å, order 1.06"], "charges_e": ["Mo +0.89"], "dipole_D": 2.48, "symmetry_number": 1}, "In(CH3)2Cl": {"spin": "singlet", "reacting_bonds": ["In–Cl 2.36 Å, order 0.92"], "charges_e": ["In +0.62"], "dipole_D": 3.84, "symmetry_number": 2}}, "reaction_enthalpy_at_298_K_kJ_mol": {"ωB97M-V": -45.8, "PW6B95-D3(BJ)": -43.5, "PBE0-D3(BJ)": -43.4, "r²SCAN-D4": -40.9, "CCSD(T)": -38.7, "range": "7.1 kJ/mol, 17% of their mean size", "signs": "agree"}, "of_which_zero_point_kJ_mol": 2.3, "reaction_entropy_at_298_K_J_mol_K": -1.5, "ωB97M-V_reaction_free_energy_at_1_bar_kJ_mol": {"100 °C": -45.5, "200 °C": -45.8, "300 °C": -46.2, "400 °C": -46.6}, "paths": [{"whole_spin": "singlet", "tries": 128, "path": "The lowest found, which DFT didn't confirm whole, so it has no rate. A lower one may exist.", "stages": [{"saddle_between": "the reactants' complex and an intermediate that of the reacting bonds has only the old Mo–Cl and the new Mo–C, by descents in DFT", "imaginary_mode_cm-1": "120i", "enthalpy_over_the_free_reactants_at_298_K_kJ_mol": {"ωB97M-V": -4.1, "PW6B95-D3(BJ)": -9.3, "PBE0-D3(BJ)": -5.4, "r²SCAN-D4": -12.7, "range": "8.6 kJ/mol, of values near zero", "signs": "agree"}, "of_which_zero_point_kJ_mol": 5.3, "entropy_at_298_K_J_mol_K": -185.7, "parting": ["Mo–Cl 2.26 Å, order 1.03", "In–C 2.22 Å, order 0.76"], "forming": ["Mo–C 2.98 Å, order 0.29", "In–Cl 4.49 Å, order 0.00"], "other_bonds_between_the_two": ["O–In 2.39 Å, order 0.13"], "charge_on_the_first_reactants_atoms_e": 0.03, "structure_Å": "Mo 0.00 0.00 0.00; Cl -1.71 1.18 -0.84; Cl 0.49 -1.22 -1.84; O 1.08 1.15 0.50; O -0.65 -0.77 1.35; In 1.24 -1.56 2.57; C 0.51 -3.51 3.06; H -0.17 -3.49 3.92; H -0.02 -3.94 2.19; H 1.35 -4.19 3.31; C 1.55 0.15 3.82; H 2.49 0.06 4.38; H 0.73 0.25 4.55; H 1.60 1.06 3.21; C 2.39 -1.64 0.67; H 2.67 -0.80 0.02; H 3.33 -1.88 1.21; H 2.15 -2.52 0.06"}], "lowest_complexes_found": [{"what": "the products' complex", "enthalpy_over_the_free_reactants_at_298_K_kJ_mol": {"ωB97M-V": -115.4, "PW6B95-D3(BJ)": -113.9, "PBE0-D3(BJ)": -110.5, "r²SCAN-D4": -111.9, "range": "4.9 kJ/mol, 4% of their mean size", "signs": "agree"}, "entropy_at_298_K_J_mol_K": -180.8, "parting": ["Mo–Cl 2.70 Å, order 0.53", "In–C 4.34 Å, order 0.00"], "forming": ["Mo–C 2.11 Å, order 1.10", "In–Cl 2.51 Å, order 0.46"], "other_bonds_between_the_two": ["O–In 2.28 Å, order 0.25"], "charge_on_the_first_reactants_atoms_e": -0.22}, {"what": "the reactants' complex", "enthalpy_over_the_free_reactants_at_298_K_kJ_mol": {"ωB97M-V": -24.9, "PW6B95-D3(BJ)": -26.0, "PBE0-D3(BJ)": -23.9, "r²SCAN-D4": -27.3, "range": "3.4 kJ/mol, 13% of their mean size", "signs": "agree"}, "entropy_at_298_K_J_mol_K": -160.4, "parting": ["Mo–Cl 2.23 Å, order 1.04", "In–C 2.17 Å, order 1.01"], "forming": ["Mo–C 3.65 Å, order 0.04", "In–Cl 4.85 Å, order 0.00"], "charge_on_the_first_reactants_atoms_e": 0.12}]}], "doubts": ["Some of these results are doubtful; see the notes after them."], "notes_on_the_results": {"doubts": ["In DFT the singlet path stops at an intermediate, and the rest of the way wasn't followed, so a higher saddle may have been missed."]}, "run_times": ["search over shapes, conformers and spins, with the learned potential OrbMol-v2, 4 runs (5 to 13 atoms): 17 to 27 s each on 4 vCPUs (AMD EPYC, Intel Xeon).", "ωB97X-D3(BJ) relaxations and vibrations, and single points in four functionals, in PySCF, 2 runs (5 to 8 atoms): 182 to 196 s each on 8 vCPUs (Intel Xeon).", "ωB97X-D3(BJ) relaxations and vibrations, and single points in four functionals, in PySCF, 2 runs (10 to 13 atoms): 224 to 356 s each on 4 vCPUs (AMD EPYC).", "search for a reaction's path, with the learned potential OrbMol-v2, 2 runs (18 atoms): 339 to 482 s each on 16 vCPUs (AMD EPYC, Intel Xeon).", "ωB97X-D3(BJ) saddle search and vibrations, and single points in four functionals, in PySCF (18 atoms): 4,354 s on 16 vCPUs (AMD EPYC).", "ωB97X-D3(BJ) relaxation of a complex, its vibrations, and single points in four functionals, in PySCF, 2 runs (18 atoms): 1,242 to 1,654 s each on 16 vCPUs (AMD EPYC, Intel Xeon).", "CCSD(T) in a triple-zeta basis, and MP2 in that and a quadruple-zeta one, in PySCF, 4 runs (5 to 13 atoms): 304 to 600 s each on 8 vCPUs (AMD EPYC)."]}